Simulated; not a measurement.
{"material": "P6₃/mmc Co(10-10) on P4/nmm SrHCl(001)", "family": "metals on semiconductors and insulators", "design": {"substrate": "SrHCl", "film": "Co", "fit": 1}, "method": "One abrupt interface between two stoichiometric slabs in vacuum, at 0 K, with the film strained to the substrate. Indices are on the axes of each space group's standard setting. Each crystal was relaxed beforehand in r²SCAN+rVV10 in VASP. The learned potential PET-MAD ranked its faces and endings, and with D3 chose the arrangement, and but for magnetic metals and some other magnets set the film's thinning and inner displacements and each slab's far face, which DFT holds as they are. r²SCAN+rVV10 in our DFT code (PAW, 480 eV, dipole correction) relaxed up to 6 Å on each side of the interface, and the same atoms of each slab alone, for up to three pairs of endings. The values are those of the pair with the highest work of separation less the cost of its two cuts, which is the potential's less what the bare slabs gain in DFT. Band edges are those of the unstrained bulk crystals in HSE06, plus any spin–orbit shift from r²SCAN in VASP, lined up by the atoms' potentials in each slab's middle, and followed to the interface along any field there.", "check_against_measurements": {"summary": "The barriers were compared with published measurements on 249 pairs, whatever face was measured and with a pair's two barriers related by its measured gap, and were 0.45 eV off for electrons and 0.53 for holes (root mean square), with the largest misses on wide gaps. Their differences between two substrates under one metal beat predicting none, though for electrons only narrowly without the gaps of over 5 eV, but those between two metals on one substrate didn't: they were 0.44 eV off against 0.38, though 70% of those measured at 0.2 eV or more had the right sign. The works were compared with those of 62 pairs, mostly from liquid drops on ceramics or glass and then raised by 28% (the median by which the solid metals' calculated surface energies exceed their liquids' measured surface tensions), and were 0.76 J/m² too high on average, most of all on nitrides, SiC and diamond, and their differences were worse than predicting none (1.04 against 0.54 J/m²). The dipole is unchecked. Where two metals' barriers were calculated to differ by 0.65 eV or more, the measured difference was typically a third of that, so a ranking of metals is the calculation's, and may not hold in real contacts. The 25 electron barriers that were calculated at 0.6 eV or less, with 1.5 eV or more for holes, were 0.5 eV too low on average. About a fifth of the library was added after this comparison: most of its magnets, ordered alloys and semimetals, every crystal of over 24 atoms, and those with Pr, Nd or a noble gas. Eleven electron barriers with those metals, seven of them Cr's, were then 0.77 eV off, or 0.43 without Cr on BN, which was 2.2 eV too low. Three more were stopped unfinished.", "properties": {"electron barrier": {"bar": "missed, with an error in a change of substrate of 0.63 eV, against a bar of 0.40 and 1.31 for predicting no change", "least_change_taken_as_resolved": "0.65 eV"}, "hole barrier": {"bar": "missed, with an error in a change of substrate of 0.80 eV, against a bar of 0.40 and 1.71 for predicting no change", "least_change_taken_as_resolved": "0.8 eV"}}, "failed": {"a barrier's change between two metals on one substrate": "an error of 0.44 eV, against a bar of 0.40 and 0.38 for predicting no change", "work of separation": "an error in a change of 1.04 J/m², against a bar of 0.45 and 0.54 for predicting no change"}}, "known_limit": "Against measurements of liquid metals on crystals with a gap, this method's works of separation did worse than predicting no change. They are those of ideal, clean faces, and can be many times the measured ones, above all on diamond, SiC and nitrides.", "warnings": ["Nothing tests whether the two crystals would react, or whether this interface could be grown. Other faces, endings or oxygen contents can give very different values."], "substrate": {"formula": "SrHCl", "space_group": "P4/nmm", "lattice_lengths_A": [4.085, 4.085, 6.942], "face": "(001)", "cells_in_the_ending": 1, "outer_planes_before_relaxing": "Cl, Sr at 1.0 Å, H₂ at 2.4 Å", "hse06_gap_eV": 5.04, "r2scan_rvv10_gap_without_spin_orbit_coupling_eV": 4.34, "spin_orbit_coupling_included": true, "bare_ionisation_energy_eV": 6.93, "bare_electron_affinity_eV": 1.88}, "film": {"formula": "Co", "space_group": "P6_3/mmc", "lattice_lengths_A": [2.466, 2.466, 4.003], "face": "(10-10)", "cells_in_the_ending": 1, "outer_planes_before_relaxing": "Co, Co at 0.7 Å, Co at 2.1 Å, Co at 2.8 Å", "note": "The lattice lengths are the unstrained crystal's, and the bare levels the strained film's.", "bare_work_function_eV": 4.83}, "fit": "5 cells of Co(10-10) on 3 of SrHCl(001), with [0001] along [100], in 50.1 Å² and 114 atoms; the film is strained by +2.1% and −0.6% in the plane and −0.8% along its normal", "values": {"electron_barrier_eV": 1.9, "hole_barrier_eV": 3.15, "work_of_separation_J_per_m2": 0.65, "shortest_distance_across_A": 2.35, "interface_dipole_eV": 1.05}, "standard_errors": {}, "definitions": {"electron_barrier_eV": "The substrate's conduction edge less the Fermi level.", "hole_barrier_eV": "The Fermi level less the substrate's valence edge.", "work_of_separation_J_per_m2": "The energy to part the interface into two relaxed slabs, with the film still strained.", "shortest_distance_across_A": "The shortest distance between an atom of the substrate and one of the film.", "interface_dipole_eV": "How far joining raises the film's levels against the substrate's, from where a common vacuum level puts them."}, "search": ["the learned potential PET-MAD, with D3's dispersion, relaxed 32 placings, and has a work of separation of 1.00 J/m² for this one", "SrHCl ends, before relaxing and in one cell of its face, in Cl, Sr at 1.0 Å, H₂ at 2.4 Å", "Co ends, before relaxing and in one cell of its face, in Co, Co at 0.7 Å, Co at 2.1 Å, Co at 2.8 Å", "the potential has no spin, and was given Ni in place of Co", "in the search, ferromagnetic Co kept its bulk's structure throughout"], "other_endings": [], "bonding": "shortest distance across 2.35 Å (Co–Cl, the film's atom first); contacts within 1.17 times their covalent radii and 0.7 Å of both atoms' shortest: Co–Cl 8.0 per nm² at 2.35–2.47 Å, Co–Sr 4.0 per nm² at 3.64–3.68 Å", "structure": {"cell_A": [[4.085, 0.0, 0.0], [0.0, 12.254, 0.0], [0.0, 0.0, 46.08]], "symbols": "Cl Sr H H Sr Cl Cl Sr H H Sr Cl Cl Sr H H Sr Cl Cl Sr H H Sr Cl Cl Sr H H Sr Cl Cl Sr H H Sr Cl Cl Sr H H Sr Cl Cl Sr H H Sr Cl Cl Sr H H Sr Cl Co Co Co Co Co Co Co Co Co Co Co Co Co Co Co Co Co Co Co Co Co Co Co Co Co Co Co Co Co Co Co Co Co Co Co Co Co Co Co Co Co Co Co Co Co Co Co Co Co Co Co Co Co Co Co Co Co Co Co Co", "substrate_atoms": 54, "positions_from_the_learned_potential_A": [[2.04, 0.0, 7.06], [0.0, 2.05, 8.18], [0.0, 0.0, 9.58], [2.04, 2.04, 9.58], [2.04, 0.0, 10.98], [0.0, 2.04, 12.03], [2.04, 0.0, 14.09], [0.0, 2.04, 15.12], [0.0, 0.0, 16.53], [2.04, 2.04, 16.53], [2.04, 0.0, 17.94], [0.0, 2.04, 18.97], [2.04, 0.0, 21.03], [0.0, 2.02, 22.1], [4.08, 12.21, 23.51], [2.04, 2.02, 23.44], [2.04, 0.01, 24.99], [0.0, 2.07, 25.58], [2.04, 4.09, 7.06], [0.0, 6.13, 8.18], [0.0, 4.09, 9.58], [2.04, 6.13, 9.58], [2.04, 4.09, 10.98], [0.0, 6.13, 12.03], [2.04, 4.08, 14.09], [0.0, 6.13, 15.12], [0.0, 4.08, 16.53], [2.04, 6.13, 16.53], [2.04, 4.08, 17.94], [0.0, 6.13, 18.97], [2.04, 4.08, 21.03], [0.0, 6.14, 22.1], [4.08, 4.08, 23.42], [2.04, 6.14, 23.43], [2.04, 4.08, 24.88], [0.0, 6.1, 25.56], [2.04, 8.17, 7.06], [0.0, 10.21, 8.18], [0.0, 8.17, 9.58], [2.04, 10.21, 9.58], [2.04, 8.17, 10.98], [0.0, 10.21, 12.03], [2.04, 8.17, 14.09], [0.0, 10.21, 15.12], [0.0, 8.17, 16.53], [2.04, 10.21, 16.53], [2.04, 8.17, 17.94], [0.0, 10.21, 18.97], [2.04, 8.17, 21.03], [4.08, 10.21, 22.11], [4.08, 8.2, 23.49], [2.04, 10.21, 23.52], [2.04, 8.15, 24.98], [4.08, 10.19, 25.79], [2.03, 8.94, 39.02], [4.07, 7.71, 38.31], [2.03, 10.16, 36.9], [4.07, 8.94, 36.19], [2.03, 8.94, 34.78], [4.07, 7.71, 34.07], [2.03, 10.16, 32.66], [4.07, 8.94, 31.95], [2.03, 8.94, 30.54], [4.07, 7.71, 29.83], [2.03, 10.16, 28.42], [4.07, 8.94, 27.71], [2.03, 11.39, 39.02], [4.07, 10.16, 38.31], [2.03, 0.36, 36.9], [4.07, 11.39, 36.19], [2.03, 11.39, 34.78], [4.07, 10.16, 34.07], [2.03, 0.36, 32.66], [4.07, 11.39, 31.95], [2.03, 11.39, 30.54], [4.07, 10.16, 29.83], [2.03, 0.36, 28.42], [4.07, 11.39, 27.71], [2.03, 1.59, 39.02], [4.07, 0.36, 38.31], [2.03, 2.81, 36.9], [4.07, 1.59, 36.19], [2.03, 1.59, 34.78], [4.07, 0.36, 34.07], [2.03, 2.81, 32.66], [4.07, 1.59, 31.95], [2.03, 1.59, 30.54], [4.07, 0.36, 29.83], [2.03, 2.81, 28.42], [4.07, 1.59, 27.71], [2.03, 4.04, 39.02], [4.07, 2.81, 38.31], [2.03, 5.26, 36.9], [4.07, 4.04, 36.19], [2.03, 4.04, 34.78], [4.07, 2.81, 34.07], [2.03, 5.26, 32.66], [4.07, 4.04, 31.95], [2.03, 4.04, 30.54], [4.07, 2.81, 29.83], [2.03, 5.26, 28.42], [4.07, 4.04, 27.71], [2.03, 6.49, 39.02], [4.07, 5.26, 38.31], [2.03, 7.71, 36.9], [4.07, 6.49, 36.19], [2.03, 6.49, 34.78], [4.07, 5.26, 34.07], [2.03, 7.71, 32.66], [4.07, 6.49, 31.95], [2.03, 6.49, 30.54], [4.07, 5.26, 29.83], [2.03, 7.71, 28.42], [4.07, 6.49, 27.71]], "relaxed_positions_A": [[2.04, 0.0, 7.06], [0.0, 2.05, 8.18], [0.0, 0.0, 9.58], [2.04, 2.04, 9.58], [2.04, 0.0, 10.98], [0.0, 2.04, 12.03], [2.04, 0.0, 14.09], [0.0, 2.04, 15.12], [0.0, 0.0, 16.53], [2.04, 2.04, 16.53], [2.04, 0.0, 17.94], [0.0, 2.04, 18.97], [2.04, 0.0, 21.03], [-0.0, 2.02, 22.01], [4.08, 12.23, 23.45], [2.04, 2.02, 23.37], [2.04, 0.03, 24.84], [-0.0, 2.13, 25.52], [2.04, 4.09, 7.06], [0.0, 6.13, 8.18], [0.0, 4.09, 9.58], [2.04, 6.13, 9.58], [2.04, 4.09, 10.98], [0.0, 6.13, 12.03], [2.04, 4.08, 14.09], [0.0, 6.13, 15.12], [0.0, 4.08, 16.53], [2.04, 6.13, 16.53], [2.04, 4.08, 17.94], [0.0, 6.13, 18.97], [2.04, 4.08, 21.03], [-0.0, 6.14, 22.01], [4.08, 4.08, 23.32], [2.04, 6.15, 23.35], [2.04, 4.09, 24.68], [-0.0, 6.06, 25.5], [2.04, 8.17, 7.06], [0.0, 10.21, 8.18], [0.0, 8.17, 9.58], [2.04, 10.21, 9.58], [2.04, 8.17, 10.98], [0.0, 10.21, 12.03], [2.04, 8.17, 14.09], [0.0, 10.21, 15.12], [0.0, 8.17, 16.53], [2.04, 10.21, 16.53], [2.04, 8.17, 17.94], [0.0, 10.21, 18.97], [2.04, 8.17, 21.03], [4.08, 10.21, 22.05], [4.08, 8.19, 23.42], [2.04, 10.22, 23.44], [2.04, 8.14, 24.81], [4.08, 10.19, 25.7], [2.03, 8.94, 39.08], [4.07, 7.71, 38.38], [2.03, 10.16, 36.96], [4.07, 8.94, 36.26], [2.03, 8.94, 34.84], [4.07, 7.71, 34.14], [2.03, 10.16, 32.73], [4.07, 8.94, 32.01], [2.03, 8.94, 30.6], [4.07, 7.72, 29.89], [2.03, 10.17, 28.51], [4.08, 8.94, 27.83], [2.03, 11.39, 39.08], [4.07, 10.16, 38.38], [2.03, 0.36, 36.96], [4.07, 11.39, 36.26], [2.03, 11.39, 34.84], [4.07, 10.16, 34.14], [2.03, 0.36, 32.72], [4.07, 11.39, 32.01], [2.03, 11.39, 30.6], [4.07, 10.16, 29.86], [2.03, 0.36, 28.47], [4.08, 11.4, 27.82], [2.03, 1.59, 39.08], [4.07, 0.36, 38.38], [2.03, 2.81, 36.96], [4.07, 1.59, 36.26], [2.03, 1.59, 34.84], [4.07, 0.36, 34.14], [2.03, 2.81, 32.72], [4.07, 1.59, 32.01], [2.03, 1.58, 30.59], [4.07, 0.36, 29.9], [2.03, 2.82, 28.48], [4.07, 1.57, 27.81], [2.03, 4.04, 39.08], [4.07, 2.81, 38.38], [2.03, 5.26, 36.96], [4.07, 4.04, 36.26], [2.03, 4.04, 34.84], [4.07, 2.81, 34.14], [2.03, 5.26, 32.72], [4.07, 4.04, 32.01], [2.03, 4.04, 30.58], [4.07, 2.8, 29.88], [2.03, 5.25, 28.47], [4.07, 4.03, 27.9], [2.03, 6.49, 39.08], [4.07, 5.26, 38.38], [2.03, 7.71, 36.96], [4.07, 6.49, 36.26], [2.03, 6.49, 34.84], [4.07, 5.26, 34.14], [2.03, 7.71, 32.72], [4.07, 6.49, 32.01], [2.03, 6.49, 30.58], [4.07, 5.28, 29.88], [2.03, 7.72, 28.47], [4.07, 6.5, 27.8]], "largest_force_eV_per_A": 0.07}, "run_times": ["structure search with the learned potential PET-MAD and D3 (114 atoms): 121 s on 16 vCPUs (AMD EPYC).", "r²SCAN+rVV10 potentials and edges of a bulk crystal in our DFT code (6 atoms): 6 s on 16 vCPUs (AMD EPYC).", "HSE06 band edges of a bulk crystal in our DFT code (6 atoms): 14 s on 16 vCPUs (Intel Xeon).", "r²SCAN+rVV10 relaxation of a slab in our DFT code, 3 runs (54 to 114 atoms): 26 to 1,457 s each on 16 vCPUs (AMD EPYC, Intel Xeon).", "r²SCAN+rVV10 single point of a slab in our DFT code (114 atoms): 397 s on 60 vCPUs (AMD EPYC).", "r²SCAN+rVV10 single point of a slab in our DFT code, 2 runs (54 to 60 atoms): 97 to 123 s each on 16 vCPUs (AMD EPYC, Intel Xeon)."]}